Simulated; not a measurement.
{"formula": "CaIn2As2O7", "space_group": "R32", "property": "elastic stiffness", "method": {"name": "r²SCAN, from the stresses under small strains with the atoms relaxed, at 0 K", "program": "dft", "known_error": "In our tests of r²SCAN on semiconductors and insulators without moments, the bulk modulus was typically 6% from the measured one (167 crystals), and the shear modulus 4%, mostly too high (57)."}, "notes": ["The remaining notes are on the crystal's structure and ground state.", "The gap in r²SCAN is typically 20 to 30% too narrow, by our tests."], "caution": "Some of these results are doubtful; see the notes after them.", "structure": {"cell": {"a": 5.402, "c": 24.955}, "sites": [["Ca", "3a", 0, 0, 0], ["In", "6c", 0, 0, 0.4215], ["As", "6c", 0, 0, 0.2394], ["O", "3b", 0, 0, 0.5], ["O", "18f", -0.0022, 0.2864, 0.2748]], "relaxed_in": "r²SCAN", "starting_structure": "a guess, made by putting other elements into a known structure and scaling its cell"}, "values": {"bulk_modulus_GPa": null, "shear_modulus_GPa": null, "young_modulus_GPa": null, "poisson_ratio": null, "elastically_stable": null, "elastic_constants_GPa": null, "density_g_per_cm3": 4.2}, "ground_state": {"method": "r²SCAN", "program": "dft", "energy_above_hull_meV_per_atom": 154, "magnetic_order": "none"}, "notes_on_the_results": {"notes": ["A strain of about 1% moves atoms by up to 0.36 Å, too far for the stresses to be taken as linear in it, so there are no reliable elastic constants. The crystal is very soft along that motion, or unstable. Atoms of the site O1, counting that element's sites in the structure's order, move furthest, one of them roughly along [110], under the strain ε₁ = −0.3%, ε₂ = −0.8%, ε₆ = −0.9% (x along a and y in the plane of a and b).", "A linear fit to the stresses all the same gives, in GPa, C₁₁ = 94.6, C₁₂ = 75.8, C₁₃ = 25.2, C₃₃ = 47.1, C₄₄ = 8.0, C₁₄ = −1.2 (atoms relaxed under strains of about 1%, x along a and y in the plane of a and b). Hill's mean of those gives a bulk modulus of 47.8 GPa and a shear modulus of 11.0 GPa. These numbers may be far off, and don't count as results."]}, "run_times": {"this_property": ["r²SCAN relaxation in a fixed cell for the elastic constants, 4 runs (12 atoms, 108 k-points): from 18 s to 28 s (both of those: 8 steps) on 16 vCPUs (AMD EPYC), summing to 94 s."]}}